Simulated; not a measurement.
{"material": "Pm-3m ScAl₃(110) on Pca2₁ ZrO₂(110)", "family": "metals on semiconductors and insulators", "design": {"substrate": "ZrO2 Pca2_1", "film": "ScAl3", "fit": 1}, "method": "One abrupt interface between two stoichiometric slabs in vacuum, at 0 K, with the film strained to the substrate. Indices are on the axes of each space group's standard setting. Each crystal was relaxed beforehand in r²SCAN+rVV10 in VASP. The learned potential PET-MAD ranked its faces and endings, and with D3 chose the arrangement, and but for magnetic metals and some other magnets set the film's thinning and inner displacements and each slab's far face, which DFT holds as they are. r²SCAN+rVV10 in our DFT code (PAW, 480 eV, dipole correction) relaxed up to 6 Å on each side of the interface, and the same atoms of each slab alone, for up to three pairs of endings. The values are those of the pair with the highest work of separation less the cost of its two cuts, which is the potential's less what the bare slabs gain in DFT. Band edges are those of the unstrained bulk crystals in HSE06, plus any spin–orbit shift from r²SCAN in VASP, lined up by the atoms' potentials in each slab's middle, and followed to the interface along any field there.", "check_against_measurements": {"summary": "The barriers were compared with published measurements on 249 pairs, whatever face was measured and with a pair's two barriers related by its measured gap, and were 0.45 eV off for electrons and 0.53 for holes (root mean square), with the largest misses on wide gaps. Their differences between two substrates under one metal beat predicting none, though for electrons only narrowly without the gaps of over 5 eV, but those between two metals on one substrate didn't: they were 0.44 eV off against 0.38, though 70% of those measured at 0.2 eV or more had the right sign. The works were compared with those of 62 pairs, mostly from liquid drops on ceramics or glass and then raised by 28% (the median by which the solid metals' calculated surface energies exceed their liquids' measured surface tensions), and were 0.76 J/m² too high on average, most of all on nitrides, SiC and diamond, and their differences were worse than predicting none (1.04 against 0.54 J/m²). The dipole is unchecked. Where two metals' barriers were calculated to differ by 0.65 eV or more, the measured difference was typically a third of that, so a ranking of metals is the calculation's, and may not hold in real contacts. The 25 electron barriers that were calculated at 0.6 eV or less, with 1.5 eV or more for holes, were 0.5 eV too low on average. About a fifth of the library was added after this comparison: most of its magnets, ordered alloys and semimetals, every crystal of over 24 atoms, and those with Pr, Nd or a noble gas. Eleven electron barriers with those metals, seven of them Cr's, were then 0.77 eV off, or 0.43 without Cr on BN, which was 2.2 eV too low. Three more were stopped unfinished.", "properties": {"electron barrier": {"bar": "missed, with an error in a change of substrate of 0.63 eV, against a bar of 0.40 and 1.31 for predicting no change", "least_change_taken_as_resolved": "0.65 eV"}, "hole barrier": {"bar": "missed, with an error in a change of substrate of 0.80 eV, against a bar of 0.40 and 1.71 for predicting no change", "least_change_taken_as_resolved": "0.8 eV"}}, "failed": {"a barrier's change between two metals on one substrate": "an error of 0.44 eV, against a bar of 0.40 and 0.38 for predicting no change", "work of separation": "an error in a change of 1.04 J/m², against a bar of 0.45 and 0.54 for predicting no change"}}, "known_limit": "Against measurements of liquid metals on crystals with a gap, this method's works of separation did worse than predicting no change. They are those of ideal, clean faces, and can be many times the measured ones, above all on diamond, SiC and nitrides.", "warnings": ["Nothing tests how far the two crystals would react in time, or whether this interface could be grown. Other faces, endings or oxygen contents can give very different values."], "substrate": {"formula": "ZrO2", "space_group": "Pca2_1", "lattice_lengths_A": [5.272, 5.064, 5.085], "face": "(110)", "cells_in_the_ending": 1, "outer_planes_before_relaxing": "ZrO₃, Zr at 0.4 Å, O at 0.9 Å, O at 1.3 Å", "on_the_relaxed_bare_face": "each element's outermost atom lies at a depth of 0.0 Å for O and 0.4 Å for Zr", "hse06_gap_eV": 5.5, "r2scan_rvv10_gap_without_spin_orbit_coupling_eV": 4.39, "spin_orbit_coupling_included": true, "bare_ionisation_energy_eV": 6.95, "bare_electron_affinity_eV": 1.45}, "film": {"formula": "ScAl3", "space_group": "Pm-3m", "lattice_lengths_A": [4.079, 4.079, 4.079], "face": "(110)", "cells_in_the_ending": 1, "outer_planes_before_relaxing": "Al₂, ScAl at 1.4 Å, Al₂ at 2.9 Å", "on_the_relaxed_bare_face": "each element's outermost atom lies at a depth of 0.0 Å for Al and 1.4 Å for Sc", "note": "The lattice lengths are the unstrained crystal's, and the bare levels the strained film's.", "bare_work_function_eV": 4.08}, "fit": "3 cells of ScAl₃(110) on 2 of ZrO₂(110), with [1-11] along [1-10], in 74.3 Å² and 168 atoms; the film is strained by +3.5% and +1.8% in the plane and −0.9% along its normal", "values": {"electron_barrier_eV": 1.25, "hole_barrier_eV": 4.25, "work_of_separation_J_per_m2": 1.72, "shortest_distance_across_A": 1.8, "interface_dipole_eV": 1.39}, "standard_errors": {}, "definitions": {"electron_barrier_eV": "The substrate's conduction edge less the Fermi level.", "hole_barrier_eV": "The Fermi level less the substrate's valence edge.", "work_of_separation_J_per_m2": "The energy to part the interface into two relaxed slabs, with the film still strained.", "shortest_distance_across_A": "The shortest distance between an atom of the substrate and one of the film.", "interface_dipole_eV": "How far joining raises the film's levels against the substrate's, from where a common vacuum level puts them."}, "search": ["the learned potential PET-MAD, with D3's dispersion, relaxed 64 placings of 4 pairs of endings, and has a work of separation of 1.89 J/m² for this one", "ZrO₂ ends, before relaxing and in one cell of its face, in ZrO₃, Zr at 0.4 Å, O at 0.9 Å, O at 1.3 Å", "ScAl₃ ends, before relaxing and in one cell of its face, in Al₂, ScAl at 1.4 Å, Al₂ at 2.9 Å"], "other_endings": ["in the same DFT with ScAl₃ ending in ScAl, Al₂ at 1.4 Å, ScAl at 2.9 Å, which ranks 0.07 J/m² behind: electron barrier 1.16 eV, hole barrier 4.34 eV, dipole +1.06 eV and work of separation 1.66 J/m², with a bare work function of 3.67 eV for ScAl₃ and Al–O nearest across (its joined cell's furthest atom, of Al, moved 1.25 Å; less sure, for a rearranged joined cell and the start of a reaction or of mixing)", "in the same DFT with ZrO₂ ending in O, Zr₂O at 0.6 Å, O₂ at 0.9 Å, ZrO₃ at 2.4 Å and ScAl₃ ending in ScAl, Al₂ at 1.4 Å, ScAl at 2.9 Å, which ranks 0.13 J/m² behind: electron barrier 0.94 eV, hole barrier 4.56 eV, dipole +1.17 eV and work of separation 1.74 J/m², with a bare ionisation energy of 7.05 eV for ZrO₂, a bare work function of 3.67 eV for ScAl₃ and Al–O nearest across (its joined cell's furthest atom, of Al, moved 1.94 Å; less sure, for a rearranged joined cell)"], "bonding": "shortest distance across 1.80 Å (Al–O, the film's atom first); contacts within 1.17 times their covalent radii and 0.7 Å of both atoms' shortest: Al–O 5.4 per nm² at 1.80–1.84 Å, Al–Zr 2.7 per nm² at 2.81–2.85 Å", "structure": {"cell_A": [[0.0, 7.31, 0.0], [-10.171, 0.0, 0.0], [0.0, 0.0, 43.2]], "symbols": "O O O Zr Zr O O Zr Zr O O O O O O Zr Zr O O Zr Zr O O O O O O Zr Zr O O Zr Zr O O O O O O Zr Zr O O Zr Zr O O O O O O Zr Zr O O Zr Zr O O O O O O Zr Zr O O Zr Zr O O O O O O Zr Zr O O Zr Zr O O O O O O Zr Zr O O Zr Zr O O O O O O Zr Zr O O Zr Zr O O O O O O Zr Zr O O Zr Zr O O O Sc Al Al Al Sc Al Al Al Sc Al Al Al Sc Al Al Al Sc Al Al Al Sc Al Al Al Sc Al Al Al Sc Al Al Al Sc Al Al Al Sc Al Al Al Sc Al Al Al Sc Al Al Al", "substrate_atoms": 120, "positions_from_the_learned_potential_A": [[-3.87, 3.36, 7.23], [-1.64, 0.46, 7.26], [-1.23, 3.26, 7.43], [-5.05, 4.95, 7.68], [-5.15, 1.58, 7.71], [-4.23, 6.87, 7.77], [-1.77, 5.37, 8.59], [-2.53, 3.38, 9.01], [-2.52, 7.21, 9.02], [-3.81, 1.69, 9.34], [-4.31, 4.56, 9.45], [-1.24, 1.62, 9.46], [-3.82, 6.86, 10.83], [-1.82, 3.97, 10.88], [-1.27, 6.76, 10.99], [-5.06, 1.26, 11.14], [-5.1, 5.09, 11.29], [-4.37, 3.1, 11.74], [-1.83, 1.59, 12.2], [-2.53, 6.93, 12.71], [-2.53, 3.4, 12.83], [-3.81, 5.25, 12.96], [-4.38, 0.7, 13.05], [-1.27, 5.11, 13.09], [-3.81, 3.08, 14.5], [-1.83, 0.18, 14.54], [-1.27, 2.94, 14.63], [-5.08, 4.8, 14.76], [-5.08, 1.26, 14.88], [-4.38, 6.6, 15.4], [-1.83, 5.1, 15.85], [-2.53, 3.13, 16.36], [-2.53, 6.9, 16.48], [-3.81, 1.45, 16.61], [-4.38, 4.2, 16.71], [-1.27, 1.31, 16.74], [-3.81, 6.58, 18.16], [-1.83, 3.69, 18.19], [-1.27, 6.45, 18.28], [-5.08, 0.99, 18.41], [-5.08, 4.77, 18.54], [-4.38, 2.8, 19.05], [-1.8, 1.29, 19.54], [-2.54, 6.62, 19.97], [-2.55, 3.1, 20.09], [-3.84, 4.97, 20.27], [-4.31, 0.44, 20.39], [-1.29, 4.82, 20.42], [-3.82, 2.86, 21.82], [-1.76, 7.15, 21.83], [-1.31, 2.65, 21.92], [-5.14, 4.5, 22.09], [-5.09, 1.0, 22.17], [-4.38, 6.26, 22.74], [-1.84, 4.79, 23.29], [-2.6, 2.83, 23.61], [-2.59, 6.7, 23.63], [-3.75, 1.13, 23.71], [-4.44, 3.77, 24.07], [-1.28, 1.1, 24.1], [-8.96, 3.36, 7.23], [-6.73, 0.46, 7.26], [-6.32, 3.26, 7.43], [-10.13, 4.95, 7.68], [-0.07, 1.58, 7.71], [-9.32, 6.87, 7.77], [-6.86, 5.37, 8.59], [-7.62, 3.38, 9.01], [-7.6, 7.21, 9.02], [-8.89, 1.69, 9.34], [-9.4, 4.56, 9.45], [-6.33, 1.62, 9.46], [-8.91, 6.86, 10.83], [-6.91, 3.97, 10.88], [-6.36, 6.76, 10.99], [-10.14, 1.26, 11.14], [-0.02, 5.09, 11.29], [-9.46, 3.1, 11.74], [-6.92, 1.59, 12.2], [-7.62, 6.93, 12.71], [-7.62, 3.4, 12.83], [-8.9, 5.25, 12.96], [-9.46, 0.7, 13.05], [-6.36, 5.11, 13.09], [-8.9, 3.08, 14.5], [-6.92, 0.18, 14.54], [-6.36, 2.94, 14.63], [-10.16, 4.8, 14.76], [-10.16, 1.26, 14.88], [-9.46, 6.6, 15.4], [-6.92, 5.1, 15.85], [-7.62, 3.13, 16.36], [-7.62, 6.9, 16.48], [-8.9, 1.45, 16.61], [-9.46, 4.2, 16.71], [-6.36, 1.31, 16.74], [-8.9, 6.58, 18.16], [-6.92, 3.69, 18.19], [-6.36, 6.45, 18.28], [-10.16, 0.99, 18.41], [-10.16, 4.77, 18.54], [-9.46, 2.8, 19.05], [-6.89, 1.29, 19.53], [-7.62, 6.61, 19.96], [-7.63, 3.1, 20.1], [-8.92, 4.98, 20.27], [-9.39, 0.43, 20.38], [-6.37, 4.81, 20.41], [-8.91, 2.87, 21.8], [-6.82, 7.13, 21.81], [-6.38, 2.64, 21.93], [-0.05, 4.49, 22.09], [-0.01, 1.01, 22.15], [-9.51, 6.27, 22.73], [-6.95, 4.78, 23.24], [-7.67, 2.82, 23.64], [-7.71, 6.69, 23.58], [-8.83, 1.13, 23.65], [-9.53, 3.74, 24.07], [-6.38, 1.06, 24.09], [-8.78, 1.17, 35.97], [-7.08, 3.61, 35.97], [-9.61, 3.62, 34.62], [-7.94, 6.03, 34.62], [-7.09, 3.6, 33.07], [-8.78, 1.17, 33.12], [-7.93, 6.04, 31.7], [-9.63, 3.6, 31.7], [-8.79, 1.18, 30.21], [-7.09, 3.6, 30.25], [-9.64, 3.57, 28.79], [-7.93, 5.99, 28.91], [-7.07, 3.51, 27.43], [-8.82, 1.22, 27.12], [-7.89, 6.01, 26.32], [-9.63, 3.79, 25.85], [-2.0, 3.6, 35.97], [-0.3, 6.05, 35.97], [-2.83, 6.05, 34.62], [-1.16, 1.15, 34.62], [-0.3, 6.04, 33.07], [-2.0, 3.6, 33.12], [-1.15, 1.17, 31.7], [-2.85, 6.03, 31.7], [-2.0, 3.6, 30.2], [-0.31, 6.04, 30.28], [-2.85, 6.11, 28.93], [-1.16, 1.19, 28.81], [-0.32, 6.06, 27.51], [-1.96, 3.53, 27.05], [-1.04, 1.12, 25.9], [-2.88, 5.94, 26.36], [-5.39, 6.04, 35.97], [-3.69, 1.17, 35.97], [-6.22, 1.18, 34.62], [-4.55, 3.59, 34.62], [-3.7, 1.16, 33.07], [-5.39, 6.04, 33.12], [-4.54, 3.61, 31.7], [-6.24, 1.16, 31.7], [-5.39, 6.03, 30.28], [-3.7, 1.17, 30.24], [-6.23, 1.12, 28.82], [-4.52, 3.62, 28.79], [-3.71, 1.2, 27.39], [-5.39, 6.04, 27.3], [-4.64, 3.8, 25.85], [-6.29, 1.03, 25.93]], "relaxed_positions_A": [[-3.87, 3.36, 7.23], [-1.64, 0.46, 7.26], [-1.23, 3.26, 7.43], [-5.05, 4.95, 7.68], [-5.15, 1.58, 7.71], [-4.23, 6.87, 7.77], [-1.77, 5.37, 8.59], [-2.53, 3.38, 9.01], [-2.52, 7.21, 9.02], [-3.81, 1.69, 9.34], [-4.31, 4.56, 9.45], [-1.24, 1.62, 9.46], [-3.82, 6.86, 10.83], [-1.82, 3.97, 10.88], [-1.27, 6.76, 10.99], [-5.06, 1.26, 11.14], [-5.1, 5.09, 11.29], [-4.37, 3.1, 11.74], [-1.83, 1.59, 12.2], [-2.53, 6.93, 12.71], [-2.53, 3.4, 12.83], [-3.81, 5.25, 12.96], [-4.38, 0.7, 13.05], [-1.27, 5.11, 13.09], [-3.81, 3.08, 14.5], [-1.83, 0.18, 14.54], [-1.27, 2.94, 14.63], [-5.08, 4.8, 14.76], [-5.08, 1.26, 14.88], [-4.38, 6.6, 15.4], [-1.83, 5.1, 15.85], [-2.53, 3.13, 16.36], [-2.53, 6.9, 16.48], [-3.81, 1.45, 16.61], [-4.38, 4.2, 16.71], [-1.27, 1.31, 16.74], [-3.81, 6.58, 18.16], [-1.83, 3.69, 18.19], [-1.27, 6.45, 18.28], [-5.08, 0.99, 18.41], [-5.08, 4.77, 18.54], [-4.38, 2.8, 19.05], [-1.81, 1.3, 19.51], [-2.54, 6.62, 19.99], [-2.55, 3.1, 20.14], [-3.83, 4.98, 20.24], [-4.32, 0.44, 20.38], [-1.28, 4.8, 20.41], [-3.83, 2.88, 21.81], [-1.76, 7.13, 21.82], [-1.32, 2.63, 21.94], [-5.15, 4.5, 22.13], [-5.1, 1.0, 22.18], [-4.39, 6.26, 22.74], [-1.85, 4.78, 23.26], [-2.6, 2.84, 23.66], [-2.6, 6.69, 23.66], [-3.73, 1.13, 23.65], [-4.45, 3.77, 24.08], [-1.26, 1.08, 24.12], [-8.96, 3.36, 7.23], [-6.73, 0.46, 7.26], [-6.32, 3.26, 7.43], [-10.13, 4.95, 7.68], [-0.07, 1.58, 7.71], [-9.32, 6.87, 7.77], [-6.86, 5.37, 8.59], [-7.62, 3.38, 9.01], [-7.6, 7.21, 9.02], [-8.89, 1.69, 9.34], [-9.4, 4.56, 9.45], [-6.33, 1.62, 9.46], [-8.91, 6.86, 10.83], [-6.91, 3.97, 10.88], [-6.36, 6.76, 10.99], [-10.14, 1.26, 11.14], [-0.02, 5.09, 11.29], [-9.46, 3.1, 11.74], [-6.92, 1.59, 12.2], [-7.62, 6.93, 12.71], [-7.62, 3.4, 12.83], [-8.9, 5.25, 12.96], [-9.46, 0.7, 13.05], [-6.36, 5.11, 13.09], [-8.9, 3.08, 14.5], [-6.92, 0.18, 14.54], [-6.36, 2.94, 14.63], [-10.16, 4.8, 14.76], [-10.16, 1.26, 14.88], [-9.46, 6.6, 15.4], [-6.92, 5.1, 15.85], [-7.62, 3.13, 16.36], [-7.62, 6.9, 16.48], [-8.9, 1.45, 16.61], [-9.46, 4.2, 16.71], [-6.36, 1.31, 16.74], [-8.9, 6.58, 18.16], [-6.92, 3.69, 18.19], [-6.36, 6.45, 18.28], [-10.16, 0.99, 18.41], [-10.16, 4.77, 18.54], [-9.46, 2.8, 19.05], [-6.9, 1.3, 19.5], [-7.62, 6.62, 19.98], [-7.64, 3.1, 20.14], [-8.91, 4.97, 20.24], [-9.41, 0.44, 20.37], [-6.36, 4.79, 20.4], [-8.93, 2.87, 21.8], [-6.83, 7.12, 21.8], [-6.4, 2.62, 21.93], [-0.06, 4.48, 22.13], [-0.01, 1.01, 22.17], [-9.5, 6.26, 22.72], [-6.95, 4.78, 23.22], [-7.66, 2.83, 23.67], [-7.7, 6.68, 23.63], [-8.81, 1.13, 23.64], [-9.54, 3.73, 24.08], [-6.36, 1.05, 24.1], [-8.79, 1.13, 36.05], [-7.1, 3.57, 36.04], [-9.62, 3.58, 34.69], [-7.96, 5.99, 34.69], [-7.1, 3.56, 33.14], [-8.79, 1.13, 33.2], [-7.94, 6.0, 31.77], [-9.64, 3.56, 31.77], [-8.8, 1.14, 30.27], [-7.08, 3.56, 30.29], [-9.63, 3.54, 28.84], [-7.94, 5.97, 28.95], [-7.08, 3.49, 27.44], [-8.81, 1.17, 27.2], [-7.9, 6.0, 26.34], [-9.63, 3.73, 25.88], [-2.01, 3.56, 36.05], [-0.32, 6.01, 36.04], [-2.84, 6.01, 34.69], [-1.18, 1.11, 34.69], [-0.32, 6.0, 33.14], [-2.01, 3.56, 33.2], [-1.16, 1.13, 31.77], [-2.86, 5.99, 31.77], [-2.01, 3.55, 30.24], [-0.32, 5.99, 30.33], [-2.85, 6.06, 28.97], [-1.18, 1.13, 28.88], [-0.32, 6.02, 27.53], [-1.98, 3.5, 27.09], [-1.06, 1.09, 25.93], [-2.91, 5.9, 26.38], [-5.4, 6.0, 36.05], [-3.71, 1.13, 36.04], [-6.23, 1.14, 34.69], [-4.57, 3.55, 34.69], [-3.71, 1.12, 33.14], [-5.4, 6.0, 33.2], [-4.55, 3.57, 31.77], [-6.25, 1.12, 31.77], [-5.4, 6.0, 30.31], [-3.72, 1.13, 30.29], [-6.25, 1.09, 28.86], [-4.54, 3.59, 28.82], [-3.71, 1.16, 27.44], [-5.4, 6.0, 27.33], [-4.7, 3.7, 25.86], [-6.24, 1.07, 25.93]], "largest_force_eV_per_A": 0.058}, "run_times": ["structure search with the learned potential PET-MAD and D3 (168 atoms): 552 s on 16 vCPUs (AMD EPYC).", "r²SCAN+rVV10 potentials and edges of a bulk crystal in our DFT code (12 atoms): 8 s on 16 vCPUs (Intel Xeon).", "HSE06 band edges of a bulk crystal in our DFT code (12 atoms): 8 s on 16 vCPUs (AMD EPYC).", "r²SCAN+rVV10 relaxation of a slab in our DFT code, 7 runs (48 to 168 atoms): 23 to 731 s each on 16 vCPUs (AMD EPYC, Intel Xeon).", "r²SCAN+rVV10 single point of a slab in our DFT code, 7 runs (48 to 168 atoms): 31 to 285 s each on 16 vCPUs (AMD EPYC, Intel Xeon)."]}